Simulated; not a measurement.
{"material": "amorphous Ge₃₃Sb₁₃S₄₂.₁Se₁₁.₉", "family": "chalcogenide glasses", "design": {"Ge": 33, "As": 0, "Sb": 13, "Si": 0, "Ga": 0, "chalcogens": {"S": 78, "Se": 22}}, "nominal_atomic_percent": {"Ge": 33, "Sb": 13, "S": 42.12, "Se": 11.88}, "method": "One small cell of this glass, which a learned potential quenched from the melt. r²SCAN-D3 in the DFT code relaxed the atoms without spin, in a cell whose volume the potential had set, and HSE06 was run on the result. A gap lies between a cell's highest filled and lowest empty levels at Γ. The gap without tail states leaves about four orbitals per hundred atoms out of each band. The formation energy is from the elements' crystals, with no correction. The quench is many orders of magnitude faster than any real melt's, and the glass has no hydrogen or pores, so a deposited film may be denser or lighter. This composition may crystallise or unmix when it is really melted. In tests r²SCAN-D3 lowered the potential's resting cells by 20 to 75 meV/atom, so the potential's structures are approximate.", "check_against_measurements": "None of these values has been checked against measurements.", "atoms_in_the_cell": {"Ge": 26, "S": 33, "Sb": 10, "Se": 9}, "shows_crystalline_order": false, "formation_energy_ev_per_atom": -0.184, "r2scan_gap_ev": 0.824, "r2scan_gap_without_tail_states_ev": 1.69, "hse06_gap_ev": 1.144, "hse06_gap_without_tail_states_ev": 2.129, "relaxation": {"converged": true, "steps": 11, "energy_change_ev": -1.895, "largest_force_left_ev_per_angstrom": 0.053}, "structure_from_the_learned_potential": {"cubic_cell_side_angstrom": 12.793, "positions_angstrom": {"Ge": [[10.087, 9.799, 11.335], [9.596, 10.27, 8.214], [9.726, 2.935, 3.155], [3.576, 11.937, 2.622], [3.548, 7.838, 11.805], [12.155, 7.281, 9.617], [1.697, 3.332, 9.354], [9.11, 7.56, 0.896], [4.413, 1.04, 3.966], [4.106, 2.864, 11.547], [6.547, 5.051, 12.619], [5.137, 4.248, 4.556], [6.297, 1.66, 11.982], [11.944, 11.107, 5.741], [5.757, 6.384, 3.351], [11.886, 0.658, 1.035], [10.386, 8.003, 6.089], [11.543, 7.491, 0.295], [1.665, 10.621, 3.569], [4.813, 11.259, 6.089], [9.851, 11.571, 2.878], [8.141, 7.262, 3.297], [3.254, 6.261, 7.184], [11.573, 5.635, 3.094], [4.615, 9.117, 8.833], [3.064, 9.329, 5.321]], "S": [[6.654, 1.055, 3.485], [3.098, 9.74, 0.295], [9.814, 6.135, 4.505], [0.202, 4.637, 4.449], [12.079, 11.474, 2.099], [1.043, 12.169, 10.719], [9.739, 8.31, 9.675], [10.384, 4.489, 1.616], [11.513, 5.675, 8.009], [4.41, 8.313, 3.655], [7.144, 3.122, 0.753], [0.651, 3.02, 11.304], [11.679, 9.223, 4.571], [4.23, 0.687, 6.185], [0.052, 7.155, 2.093], [5.476, 4.679, 10.637], [5.614, 11.0, 8.193], [1.859, 7.394, 5.883], [3.822, 4.232, 6.433], [0.663, 2.473, 7.575], [12.087, 10.534, 7.91], [5.166, 7.435, 7.434], [2.405, 9.293, 9.149], [8.271, 4.629, 7.703], [8.639, 9.687, 0.251], [11.909, 5.929, 11.546], [3.538, 2.033, 9.455], [8.24, 6.305, 11.989], [0.43, 2.093, 2.112], [6.34, 12.311, 12.735], [3.771, 3.042, 3.209], [1.038, 12.156, 5.178], [2.969, 0.322, 0.798]], "Sb": [[7.016, 11.169, 4.477], [7.515, 2.871, 4.935], [12.142, 2.328, 4.285], [10.082, 4.232, 9.317], [6.387, 3.228, 8.506], [5.519, 10.089, 2.217], [11.197, 1.731, 8.18], [4.024, 11.743, 11.865], [12.013, 1.016, 10.97], [1.715, 11.593, 8.443]], "Se": [[2.192, 5.72, 9.285], [8.0, 8.77, 5.241], [7.78, 1.71, 10.086], [4.892, 6.197, 1.088], [10.129, 12.553, 5.245], [12.303, 9.52, 12.07], [9.51, 1.021, 1.576], [5.676, 8.665, 10.877], [9.577, 11.784, 10.227]]}}, "structure_relaxed_by_dft": {"cubic_cell_side_angstrom": 12.793, "positions_angstrom": {"Ge": [[10.036, 9.771, 11.424], [9.662, 10.255, 8.335], [9.735, 2.646, 3.327], [3.283, 11.988, 2.466], [3.65, 7.983, 11.722], [12.222, 7.336, 9.615], [1.805, 3.257, 9.228], [9.127, 7.496, 0.87], [4.154, 1.056, 3.864], [3.914, 2.913, 11.685], [6.559, 5.004, 12.527], [5.266, 4.322, 4.408], [6.13, 1.706, 12.036], [12.034, 10.863, 5.759], [5.756, 6.448, 3.078], [12.205, 0.768, 1.126], [10.028, 8.042, 6.058], [11.536, 7.364, 0.264], [1.391, 10.443, 3.188], [4.885, 11.24, 6.022], [10.071, 11.269, 3.025], [8.147, 7.19, 3.165], [3.481, 6.443, 7.242], [11.519, 5.471, 3.163], [4.78, 9.4, 8.882], [3.129, 9.469, 5.034]], "S": [[6.388, 1.015, 3.315], [2.997, 9.774, 0.209], [9.686, 6.122, 4.484], [12.741, 4.713, 4.778], [12.26, 11.458, 2.087], [0.72, 12.128, 10.757], [9.724, 8.333, 9.714], [10.268, 4.266, 1.785], [11.57, 5.764, 7.998], [4.543, 8.368, 3.478], [6.995, 3.138, 0.837], [0.611, 3.109, 11.094], [11.618, 9.016, 4.613], [4.142, 0.622, 6.068], [12.747, 6.966, 2.104], [5.426, 4.71, 10.604], [5.799, 11.201, 8.113], [2.103, 7.663, 6.019], [4.317, 4.5, 6.479], [0.822, 2.401, 7.436], [12.176, 10.368, 7.943], [5.344, 7.588, 7.704], [2.544, 9.459, 9.187], [8.224, 4.599, 7.717], [8.576, 9.591, 0.312], [11.884, 5.902, 11.478], [3.57, 1.938, 9.578], [8.329, 6.18, 11.999], [0.495, 2.05, 2.636], [6.269, 12.335, 12.722], [3.676, 3.183, 3.312], [1.209, 11.686, 5.279], [2.856, 0.353, 0.577]], "Sb": [[7.028, 11.436, 4.334], [7.405, 2.608, 4.929], [12.07, 2.288, 4.719], [10.159, 4.287, 9.267], [6.471, 3.22, 8.716], [5.511, 10.388, 2.101], [11.289, 1.839, 8.015], [3.997, 11.665, 11.718], [11.858, 1.181, 10.8], [1.52, 11.667, 8.518]], "Se": [[2.272, 5.659, 9.182], [7.804, 8.737, 4.926], [7.907, 1.841, 10.331], [4.801, 6.175, 0.855], [10.323, 12.385, 5.303], [12.246, 9.442, 12.193], [9.657, 0.827, 1.749], [5.741, 9.171, 11.017], [9.489, 11.745, 10.337]]}}, "run_times": ["a learned potential's quench at 0.5 K/ps in LAMMPS, 4 melts to a run, 4 runs (399 to 401 atoms): 6,506 to 8,489 s each on 4 vCPUs (AMD EPYC).", "a learned potential's quench of 6 small cells in LAMMPS (78 atoms): 281 s on 4 vCPUs (AMD EPYC).", "r²SCAN-D3 relaxation, 6 runs (78 to 79 atoms): 89 to 433 s each on 16 vCPUs (AMD EPYC).", "r²SCAN-D3 single point, 6 runs (78 to 79 atoms): 8 to 15 s each on 16 vCPUs (AMD EPYC).", "HSE06 single point, 6 runs (78 to 79 atoms): 20 to 29 s each on 16 vCPUs (AMD EPYC)."]}